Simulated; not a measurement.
{"subject": "Diffusion of Au along the coincidence interface of Cu(111) with Si-terminated 3C-SiC(111)", "series": ["Solutes and the host's own atoms diffusing along the coincidence interface of Cu(111) with Si-terminated 3C-SiC(111), in which the moving element changes", "Diffusion of Au along interfaces of Cu (fcc), in which the liner or cap changes"], "method": "Plane-wave PAW r²SCAN, at a cutoff of 450 eV, with no spin–orbit coupling, zero-point energy, tunnelling or entropy. The periodic cell has 163 sites and one defect, 9.1 Å from its images. Its size is fixed, as are the atoms at its second interface, 14.4 Å away through the Cu and 10.3 Å on the other side. The perfect crystal's cell has 108 sites, and meshes that are about as dense. A learned potential proposed the defect's forms and the hops between them, some of several atoms at once, from 4.5 Å into the Cu, where heights are negative, to 1.0 Å beyond the interface. The guest wasn't tried on the sites of the SiC or inside that, where it may lie lower. An optimiser of ours then relaxed on r²SCAN's forces the forms that might be lowest, and the forms and saddles of the lowest routes, aiming at 0.03 eV/Å, on 6 k-points and with a Gaussian smearing of 0.25 eV. Those runs had no spin. It passed by those of the host's hops that the potential, corrected by the case's DFT results, put about 0.3 eV or more under their route's top. Hops in which atoms pass from site to site in a ring round the cell were left out. Each relaxed hop was traced from end to end, in steps that move no atom by more than about 1 Å, so a short one may have no points but its ends and its top. No frequencies were calculated. Each energy is a single point on 34 k-points, with a search for lower electronic states, extrapolated from a smearing of 0.15 eV. There the program solves a few k-points and interpolates to the rest, and the search's trials take a coarser mesh. The other methods are such single points on r²SCAN's deciding structures, on 34 k-points, scaled to their own volume of Cu: PBEsol (390 eV, lengths × 0.9964) and RPBE (390 eV, lengths × 1.0269). Lengths, charges and moments are r²SCAN's. A route is a chain of hops that carries Au on without end, at least partly along the named direction, and its migration barrier is its highest point over that defect's lowest form. A guest and its vacancy or extra atom travel together, within about half the cell's width, so routes on which they part are left out. Each activation energy counts from the lowest state in its own cell, so where the interface binds the mover it can have a higher one than the crystal and still carry more. An activation energy adds the cost of forming that defect from the lowest state of Au in the same cell, with the host's atoms taken from or given to the perfect crystal.", "known_errors": "In random cases without a gap, a second search, twice as hard and on another potential, changed the easiest direction's value by 0.03 eV on average (2% of the mean value), and by over 0.1 eV in 4 of 32, and the other direction's by 0.02 eV on average (1% of the mean value), and by over 0.1 eV in 3 of 32. In tests, mostly of metals' grain boundaries, a new search in a cell of about twice the area changed the easiest direction's value by 0.15 eV on average (8% of the mean value), and by over 0.1 eV in 7 of 12, and the other direction's by 0.13 eV on average (6% of the mean value), and by over 0.1 eV in 3 of 11. One ordered boundary or interface at 0 K isn't a real one, which is more disordered and has many routes.", "lab_check": "This sort missed its lab check, of activation energies along wires' interfaces. Differences between liners or caps were off by 0.39 eV, or 128% of their measured size. Real liners and caps are often amorphous, and ours are crystals.", "clean_interface": {"method": "r²SCAN", "surface_cells_of_wire_and_partner": [13, 9], "angle_between_their_shortest_lattice_vectors_deg": 13.9, "wire_strain_percent": 0, "partner_principal_strains_percent": [-1.4, -1.4], "wire_thickness_A": 14.4, "partner_thickness_A": 10.3, "wire_atoms_in_a_full_layer": 13, "wire_atoms_added_at_the_interface": 0, "wires_outer_layers": [{"atoms": 13, "spacing_from_the_partners_first_layer_A": 2.2}], "pairs_across_the_interface": {"Cu-C": {"shortest_A": 2.81}, "Cu-Si": {"shortest_A": 2.33, "within_2.92_A": {"pairs_per_nm2": 26.4, "mean_A": 2.55}}}, "work_of_separation_J_m2": 3.3, "work_of_parting_one_layer_within_the_wire_J_m2": 2.95, "found_by": "learned potentials' searches over translations and the number of the wire's atoms, with the lowest forms relaxed in r²SCAN. The orientation and termination were chosen, and the interface was kept sharp."}, "in_the_perfect_crystal": [{"defect": "Au on a site", "searched": {"PET-MAD": {"starts": 5, "forms": 1}, "r²SCAN": {"forms": 1}}, "forms": [{"form": "A", "Au": {"neighbours_A": {"Cu": [2.59, 2.59, 2.6, 2.6, 2.6, 2.6, 2.6, 2.6, 2.6, 2.6, 2.6, 2.6]}, "next_atom_beyond_those_A": 3.58, "Voronoi_volume_A3": 12.4, "from_the_nearest_Cu_site_A": 0.0, "Bader_charge_e": -0.59}, "over_the_lowest_form_eV": {"r²SCAN": 0.0}}], "lowest_form_over_the_lowest_state_of_Au_here_eV": {"r²SCAN": 0.0, "PBEsol": 0.0, "RPBE": 0.0}}, {"defect": "Au in place of Cu, with one Cu vacancy", "searched": {"PET-MAD": {"starts": 20, "forms": 8, "paths": 19}, "r²SCAN": {"forms": 2, "paths": 2, "further_tops_looked_at": 3}}, "forms": [{"form": "A", "Au": {"neighbours_A": {"Cu": [2.55, 2.55, 2.55, 2.55, 2.59, 2.59, 2.63, 2.63, 2.63, 2.63, 2.67]}, "next_atom_beyond_those_A": 3.47, "Voronoi_volume_A3": 13.5, "from_the_nearest_Cu_site_A": 0.12, "Bader_charge_e": -0.55}, "emptiest_Cu_site_before_it_was_emptied": {"neighbours_A": {"Cu": [2.53, 2.53, 2.53, 2.53, 2.53, 2.53, 2.53, 2.53, 2.53, 2.53, 2.53, 2.53]}, "next_atom_beyond_those_A": 3.58, "Voronoi_volume_A3": 11.4}, "nearest_atom_to_that_site_now_A": 2.41, "Au_to_that_A": 2.41, "over_the_lowest_form_eV": {"r²SCAN": 0.0}}, {"form": "B", "Au": {"neighbours_A": {"Cu": [2.58, 2.59, 2.59, 2.59, 2.59, 2.59, 2.59, 2.59, 2.6, 2.6, 2.6, 2.6]}, "next_atom_beyond_those_A": 3.58, "Voronoi_volume_A3": 12.3, "from_the_nearest_Cu_site_A": 0.02, "Bader_charge_e": -0.6}, "emptiest_Cu_site_before_it_was_emptied": {"neighbours_A": {"Cu": [2.53, 2.53, 2.53, 2.53, 2.53, 2.53, 2.53, 2.53, 2.53, 2.53, 2.53, 2.53]}, "next_atom_beyond_those_A": 3.58, "Voronoi_volume_A3": 11.4}, "nearest_atom_to_that_site_now_A": 2.49, "Au_to_that_A": 3.56, "over_the_lowest_form_eV": {"r²SCAN": 0.16}}], "lowest_form_over_the_lowest_state_of_Au_here_eV": {"r²SCAN": 0.99, "PBEsol": 1.1, "RPBE": 0.87}, "main_hops": [{"hop": 1, "between_forms": ["A", "B"], "atoms_that_move_A": [["Cu", 2.47]], "Cu_at_the_top": {"neighbours_A": {"Cu": [2.33, 2.33, 2.37, 2.37, 2.65, 2.69, 2.83], "Au": [2.7]}, "next_atom_beyond_those_A": 3.25, "Voronoi_volume_A3": 14.5, "Bader_charge_e": 0.12}, "top_over_its_two_ends_eV": {"r²SCAN": [0.81, 0.65]}, "top_over_the_lowest_form_eV": {"r²SCAN": 0.81}}, {"hop": 2, "between_forms": ["A", "A"], "atoms_that_move_A": [["Au", 2.3]], "Au_at_the_top": {"neighbours_A": {"Cu": [2.44, 2.44, 2.45, 2.45, 2.75, 2.75, 2.76, 2.76]}, "next_atom_beyond_those_A": 3.31, "Voronoi_volume_A3": 15.3, "Bader_charge_e": -0.45}, "top_over_its_two_ends_eV": {"r²SCAN": [0.81, 0.81]}, "top_over_the_lowest_form_eV": {"r²SCAN": 0.81}}], "lowest_route_in_any_direction": {"hops_in_a_repeat": 7, "repeat_A": 2.53, "highest_hop": 2, "migration_barrier_eV": {"r²SCAN": 0.81, "PBEsol": 0.83, "RPBE": 0.7}}}, {"defect": "Au as an interstitial, or on a site beside an interstitial Cu atom", "not_calculated": "The learned potential put this defect's forms, and any routes that it found, over 1 eV above another's."}], "at_the_interface": [{"defect": "Au on a site", "searched": {"PET-MAD": {"starts": 26, "forms": 10}, "r²SCAN": {"forms": 5}}, "forms": [{"form": "A", "Au": {"height_A": -1.18, "neighbours_A": {"Si": [2.37], "Cu": [2.59, 2.59, 2.6, 2.6, 2.6, 2.6, 2.6, 2.6, 2.6]}, "next_atom_beyond_those_A": 3.44, "Voronoi_volume_A3": 13.1, "from_the_nearest_Cu_site_A": 0.05, "Bader_charge_e": -0.92}, "over_the_lowest_form_eV": {"r²SCAN": 0.0}}], "lowest_form_over_the_lowest_state_of_Au_here_eV": {"r²SCAN": 0.0, "PBEsol": 0.0, "RPBE": 0.0}}, {"defect": "Au in place of Cu, with one Cu vacancy", "searched": {"PET-MAD": {"starts": 240, "forms": 213, "paths": 583}, "r²SCAN": {"forms": 24, "paths": 18, "further_tops_looked_at": 13}}, "forms": [{"form": "A", "Au": {"height_A": -1.15, "neighbours_A": {"Si": [2.38], "Cu": [2.52, 2.54, 2.56, 2.59, 2.66, 2.68, 2.7, 2.72]}, "next_atom_beyond_those_A": 3.2, "Voronoi_volume_A3": 14.9, "from_the_nearest_Cu_site_A": 0.22, "Bader_charge_e": -0.84}, "emptiest_Cu_site_before_it_was_emptied": {"height_A": -1.07, "neighbours_A": {"Cu": [2.47, 2.51, 2.51, 2.54, 2.55, 2.56, 2.57, 2.57, 2.58], "Si": [2.6, 2.74]}, "next_atom_beyond_those_A": 3.11, "Voronoi_volume_A3": 12.4}, "nearest_atom_to_that_site_now_A": 2.26, "Au_to_that_A": 2.26, "over_the_lowest_form_eV": {"r²SCAN": 0.0}}, {"form": "B", "Au": {"height_A": -1.16, "neighbours_A": {"Si": [2.39], "Cu": [2.53, 2.54, 2.57, 2.6, 2.65, 2.66, 2.67, 2.74]}, "next_atom_beyond_those_A": 3.3, "Voronoi_volume_A3": 14.9, "from_the_nearest_Cu_site_A": 0.21, "Bader_charge_e": -0.83}, "emptiest_Cu_site_before_it_was_emptied": {"height_A": -1.0, "neighbours_A": {"Cu": [2.47, 2.52, 2.52, 2.54, 2.56, 2.58, 2.6, 2.62, 2.62], "Si": [2.57, 2.69, 3.07], "C": [2.81]}, "next_atom_beyond_those_A": 3.63, "Voronoi_volume_A3": 12.4}, "nearest_atom_to_that_site_now_A": 2.26, "Au_to_that_A": 2.26, "over_the_lowest_form_eV": {"r²SCAN": 0.05}}, {"form": "C", "Au": {"height_A": -1.17, "neighbours_A": {"Si": [2.37], "Cu": [2.59, 2.59, 2.6, 2.6, 2.6, 2.6, 2.61, 2.62, 2.64]}, "next_atom_beyond_those_A": 3.42, "Voronoi_volume_A3": 13.2, "from_the_nearest_Cu_site_A": 0.08, "Bader_charge_e": -0.9}, "emptiest_Cu_site_before_it_was_emptied": {"height_A": -1.07, "neighbours_A": {"Cu": [2.47, 2.51, 2.51, 2.54, 2.55, 2.56, 2.57, 2.57, 2.58], "Si": [2.6, 2.74]}, "next_atom_beyond_those_A": 3.11, "Voronoi_volume_A3": 12.4}, "nearest_atom_to_that_site_now_A": 2.37, "Au_to_that_A": 4.34, "over_the_lowest_form_eV": {"r²SCAN": 0.07}}, {"form": "D", "Au": {"height_A": -1.16, "neighbours_A": {"Si": [2.39], "Cu": [2.53, 2.55, 2.56, 2.56, 2.66, 2.67, 2.68, 2.74]}, "next_atom_beyond_those_A": 3.26, "Voronoi_volume_A3": 14.9, "from_the_nearest_Cu_site_A": 0.18, "Bader_charge_e": -0.82}, "emptiest_Cu_site_before_it_was_emptied": {"height_A": -1.14, "neighbours_A": {"Si": [2.38], "Cu": [2.47, 2.5, 2.52, 2.52, 2.53, 2.54, 2.54, 2.57, 2.58]}, "next_atom_beyond_those_A": 3.06, "Voronoi_volume_A3": 12.3}, "nearest_atom_to_that_site_now_A": 2.27, "Au_to_that_A": 2.46, "over_the_lowest_form_eV": {"r²SCAN": 0.22}}, {"form": "E", "Au": {"height_A": -1.02, "neighbours_A": {"Cu": [2.53, 2.57, 2.61, 2.64, 2.64, 2.65, 2.66, 2.67], "Si": [2.63, 2.66]}, "next_atom_beyond_those_A": 3.05, "Voronoi_volume_A3": 14.5, "from_the_nearest_Cu_site_A": 0.11, "Bader_charge_e": -0.61}, "emptiest_Cu_site_before_it_was_emptied": {"height_A": -1.0, "neighbours_A": {"Cu": [2.47, 2.52, 2.52, 2.54, 2.56, 2.58, 2.6, 2.62, 2.62], "Si": [2.57, 2.69, 3.07], "C": [2.81]}, "next_atom_beyond_those_A": 3.63, "Voronoi_volume_A3": 12.4}, "nearest_atom_to_that_site_now_A": 2.47, "Au_to_that_A": 2.47, "over_the_lowest_form_eV": {"r²SCAN": 0.28}}, {"form": "F", "Au": {"height_A": -1.09, "neighbours_A": {"Si": [2.42], "Cu": [2.57, 2.59, 2.61, 2.62, 2.62, 2.62, 2.62, 2.62]}, "next_atom_beyond_those_A": 3.02, "Voronoi_volume_A3": 14.3, "from_the_nearest_Cu_site_A": 0.09, "Bader_charge_e": -0.79}, "emptiest_Cu_site_before_it_was_emptied": {"height_A": -1.16, "neighbours_A": {"Si": [2.39], "Cu": [2.47, 2.49, 2.52, 2.52, 2.53, 2.54, 2.54, 2.55, 2.57]}, "next_atom_beyond_those_A": 3.22, "Voronoi_volume_A3": 12.3}, "nearest_atom_to_that_site_now_A": 2.39, "Au_to_that_A": 2.46, "over_the_lowest_form_eV": {"r²SCAN": 0.29}}, {"form": "G", "Au": {"height_A": -1.01, "neighbours_A": {"Si": [2.53, 2.86, 2.94], "Cu": [2.54, 2.56, 2.6, 2.61, 2.62, 2.63, 2.74, 2.75]}, "next_atom_beyond_those_A": 3.18, "Voronoi_volume_A3": 14.4, "from_the_nearest_Cu_site_A": 0.38, "Bader_charge_e": -0.66}, "emptiest_Cu_site_before_it_was_emptied": {"height_A": -1.16, "neighbours_A": {"Si": [2.39], "Cu": [2.47, 2.49, 2.52, 2.52, 2.53, 2.54, 2.54, 2.55, 2.57]}, "next_atom_beyond_those_A": 3.22, "Voronoi_volume_A3": 12.3}, "nearest_atom_to_that_site_now_A": 2.22, "Au_to_that_A": 2.22, "over_the_lowest_form_eV": {"r²SCAN": 0.32}}], "lowest_form_over_the_lowest_state_of_Au_here_eV": {"r²SCAN": 0.9, "PBEsol": 1.03, "RPBE": 0.81}, "main_hops": [{"hop": 1, "between_forms": ["one that isn't listed", "one that isn't listed"], "atoms_that_move_A": [["Cu", 2.65]], "Cu_at_the_top": {"height_A": -1.06, "neighbours_A": {"Cu": [2.29, 2.37, 2.39], "Si": [2.45]}, "next_atom_beyond_those_A": 2.71, "Voronoi_volume_A3": 15.5, "Bader_charge_e": 0.07}, "top_over_the_lowest_form_eV": {"r²SCAN": 0.86}}, {"hop": 2, "between_forms": ["D", "F"], "atoms_that_move_A": [["Au", 2.4]], "Au_at_the_top": {"height_A": -1.13, "neighbours_A": {"Si": [2.41], "Cu": [2.43, 2.49, 2.49, 2.68, 2.7]}, "next_atom_beyond_those_A": 3.09, "Voronoi_volume_A3": 16.2, "Bader_charge_e": -0.73}, "top_over_its_two_ends_eV": {"r²SCAN": [0.64, 0.57]}, "top_over_the_lowest_form_eV": {"r²SCAN": 0.86}}, {"hop": 3, "between_forms": ["one that isn't listed", "one that isn't listed"], "atoms_that_move_A": [["Au", 2.66]], "Au_at_the_top": {"height_A": -1.07, "neighbours_A": {"Si": [2.4], "Cu": [2.43, 2.47, 2.47]}, "next_atom_beyond_those_A": 2.77, "Voronoi_volume_A3": 16.3, "Bader_charge_e": -0.72}, "top_over_the_lowest_form_eV": {"r²SCAN": 0.87}}, {"hop": 4, "between_forms": ["E", "G"], "atoms_that_move_A": [["Cu", 2.29]], "Cu_at_the_top": {"height_A": -1.21, "neighbours_A": {"Cu": [2.25, 2.37, 2.57, 2.62], "Si": [2.33], "Au": [2.46]}, "next_atom_beyond_those_A": 3.09, "Voronoi_volume_A3": 15.4, "Bader_charge_e": -0.04}, "top_over_its_two_ends_eV": {"r²SCAN": [0.63, 0.6]}, "top_over_the_lowest_form_eV": {"r²SCAN": 0.91}}], "lowest_route_along_[-101]": {"hops_in_a_repeat": 26, "repeat_A": {"[-101]": 8.85, "[1-21]": 2.19}, "highest_hop": 4, "migration_barrier_eV": {"r²SCAN": 0.91, "PBEsol": 0.91, "RPBE": 0.75}}, "lowest_route_along_[1-21]": {"hops_in_a_repeat": 26, "repeat_A": {"[-101]": 8.85, "[1-21]": 2.19}, "highest_hop": 4, "migration_barrier_eV": {"r²SCAN": 0.91, "PBEsol": 0.91, "RPBE": 0.75}}}, {"defect": "Au as an interstitial, or on a site beside an interstitial Cu atom", "not_calculated": "The learned potential put this defect's forms, and any routes that it found, over 1 eV above another's."}], "result": {"in the perfect crystal": {"carried_in_r²SCAN_by": "Au in place of Cu, with one Cu vacancy", "activation_energy_eV": {"r²SCAN": 1.8, "PBEsol": 1.93, "RPBE": 1.57}}, "along [-101]": {"carried_in_r²SCAN_by": "Au in place of Cu, with one Cu vacancy", "activation_energy_eV": {"r²SCAN": 1.81, "PBEsol": 1.94, "RPBE": 1.57}}, "along [1-21]": {"carried_in_r²SCAN_by": "Au in place of Cu, with one Cu vacancy", "activation_energy_eV": {"r²SCAN": 1.81, "PBEsol": 1.94, "RPBE": 1.57}}, "segregation_energy_eV_negative_if_bound": {"r²SCAN": -0.4, "PBEsol": -0.33, "RPBE": -0.4}, "easiest_top_over_the_lowest_state_in_the_perfect_crystal_eV": {"r²SCAN": 1.42, "PBEsol": 1.61, "RPBE": 1.17}, "easiest_direction_less_the_perfect_crystal_eV": {"r²SCAN": 0.02, "PBEsol": 0.01, "RPBE": 0.0}, "agreement": "In r²SCAN, PBEsol and RPBE the difference is within 0.05 eV of zero.", "with_the_segregation_energy_counted": {"about": "That difference plus the segregation energy is the change in the activation energy of the flux of Au, while it's dilute and in equilibrium with the perfect crystal. A strongly bound one soon fills its sites, and then gains less.", "easiest_direction_less_the_perfect_crystal_eV": {"r²SCAN": -0.38, "PBEsol": -0.32, "RPBE": -0.4}, "agreement": "The methods agree on the sign. In r²SCAN, PBEsol and RPBE that flux has a lower activation energy along the interface. They span 0.08 eV, or 20% of the largest."}, "log10_rates": {"about": "The common logarithm of (kT/h) exp(−E/kT), per second, with that activation energy as E. The prefactor is assumed, and entropies and correlation are left out, so it may be off by a few powers of ten.", "at_100_C": {"easiest direction": {"r²SCAN": -11.6, "PBEsol": -13.3, "RPBE": -8.3, "spread": 5.0}, "perfect crystal": {"r²SCAN": -11.4, "PBEsol": -13.2, "RPBE": -8.3, "spread": 4.9}}, "at_400_C": {"easiest direction": {"r²SCAN": -0.4, "PBEsol": -1.4, "RPBE": 1.4, "spread": 2.8}, "perfect crystal": {"r²SCAN": -0.3, "PBEsol": -1.3, "RPBE": 1.4, "spread": 2.7}}}}, "structures": {"of": "Au in place of Cu, with one Cu vacancy, at the interface, relaxed in r²SCAN", "cell_A": [[8.8487, 2.1895, 0.0], [-6.3205, 6.5684, 0.0], [0.0, 0.0, 24.6907]], "interface_at_z_A": 12.35, "symbols": "Si Si Si Si Si Si Si Si Si C C C C C C C C C Cu Cu Cu Cu Cu Cu Cu Cu Cu Cu Cu Cu Cu Si Si Si Si Si Si Si Si Si C C C C C C C C C Si Si Si Si Si Si Si Si Si C C C C C C C C C Si Si Si Si Si Si Si Si Si C C C C C C C C C Cu Cu Cu Cu Cu Cu Cu Cu Cu Cu Cu Cu Cu Cu Cu Cu Cu Cu Cu Cu Cu Cu Cu Cu Cu Cu Cu Cu Cu Cu Cu Cu Cu Cu Cu Cu Cu Cu Cu Cu Cu Cu Cu Cu Cu Cu Cu Cu Cu Cu Cu Cu Cu Cu Cu Cu Cu Cu Cu Cu Cu Cu Cu Cu Cu Cu Cu Cu Cu Cu Cu Cu Cu Cu Cu Cu Au", "lowest_form_A": [[-2.1, 2.19, 21.06], [-6.31, 6.56, 21.04], [0.85, 2.91, 21.06], [-4.21, 4.38, 21.06], [-3.35, 7.3, 21.06], [3.8, 3.65, 21.06], [-1.25, 5.11, 21.08], [5.92, 1.46, 21.06], [1.69, 5.83, 21.06], [-0.83, 3.4, 21.69], [1.28, 1.2, 21.67], [2.11, 4.13, 21.62], [-2.94, 5.59, 21.69], [4.23, 1.94, 21.62], [5.06, 4.87, 21.62], [0.01, 6.33, 21.69], [7.19, 2.69, 21.67], [2.94, 7.06, 21.67], [5.03, 4.46, 23.58], [3.69, 6.58, 23.55], [-6.31, 6.56, 23.5], [-1.25, 2.24, 23.5], [-2.57, 4.43, 23.49], [-3.74, 6.54, 23.5], [1.32, 2.08, 23.55], [-0.01, 4.31, 23.49], [-1.18, 6.58, 23.49], [3.9, 2.17, 23.58], [2.48, 4.3, 23.58], [1.23, 6.54, 23.5], [6.4, 2.28, 23.55], [2.95, 0.71, 13.47], [-1.3, 5.11, 13.41], [-0.42, 8.0, 13.44], [0.85, 2.89, 13.52], [1.71, 5.83, 13.44], [-6.31, 6.54, 13.46], [3.81, 3.64, 13.47], [-4.19, 4.37, 13.47], [6.75, 4.36, 13.43], [4.22, 1.93, 14.11], [0.01, 6.3, 14.08], [7.17, 2.66, 14.1], [2.12, 4.13, 14.11], [2.97, 7.04, 14.12], [1.27, 1.19, 14.14], [5.08, 4.85, 14.12], [-2.95, 5.59, 14.14], [-0.84, 3.41, 14.07], [-2.94, 5.59, 16.02], [-0.84, 3.4, 15.99], [0.01, 6.31, 15.99], [1.27, 1.2, 16.02], [2.12, 4.13, 16.01], [2.96, 7.04, 16.01], [4.22, 1.94, 16.01], [5.07, 4.85, 16.01], [7.17, 2.66, 15.99], [-1.67, 6.8, 16.64], [0.43, 4.61, 16.63], [1.27, 7.53, 16.62], [2.54, 2.42, 16.64], [3.38, 5.34, 16.64], [-4.63, 6.07, 16.65], [5.49, 3.15, 16.63], [-2.52, 3.88, 16.64], [-0.42, 1.7, 16.62], [-2.52, 3.89, 18.54], [-0.42, 1.7, 18.52], [0.43, 4.61, 18.53], [-4.63, 6.07, 18.53], [2.54, 2.42, 18.53], [3.38, 5.34, 18.53], [-1.67, 6.81, 18.53], [5.49, 3.16, 18.53], [1.27, 7.53, 18.52], [-1.25, 5.1, 19.17], [0.85, 2.9, 19.15], [1.69, 5.84, 19.15], [-3.36, 7.29, 19.15], [3.8, 3.64, 19.15], [-4.21, 4.38, 19.16], [-0.4, 8.02, 19.16], [-2.09, 2.18, 19.15], [-6.32, 6.56, 19.14], [6.32, 3.67, 0.91], [5.05, 5.88, 0.9], [-5.04, 5.86, 0.9], [-0.01, 1.46, 0.9], [-1.28, 3.66, 0.87], [-2.5, 5.86, 0.88], [2.56, 1.47, 0.91], [1.26, 3.63, 0.9], [0.02, 5.82, 0.88], [5.1, 1.46, 0.9], [3.8, 3.66, 0.92], [2.53, 5.83, 0.91], [1.29, 8.02, 0.9], [7.6, 2.94, 2.96], [-2.52, 2.95, 2.95], [-3.78, 5.14, 2.96], [1.28, 0.75, 2.96], [0.0, 2.94, 2.96], [-1.25, 5.13, 2.95], [-2.5, 7.32, 2.96], [2.54, 2.93, 2.97], [1.28, 5.12, 2.96], [0.03, 7.3, 2.96], [5.08, 2.94, 2.97], [3.81, 5.13, 2.97], [2.54, 7.31, 2.96], [-2.52, 4.42, 5.02], [-3.77, 6.6, 5.02], [1.28, 2.22, 5.01], [0.02, 4.4, 5.03], [-1.24, 6.59, 5.04], [3.82, 2.22, 5.02], [2.55, 4.4, 5.02], [1.28, 6.58, 5.03], [6.34, 2.21, 5.02], [5.08, 4.41, 5.02], [3.81, 6.6, 5.02], [-6.3, 6.59, 5.01], [-1.25, 2.22, 5.01], [-1.27, 3.7, 7.07], [-2.5, 5.89, 7.1], [2.57, 1.5, 7.06], [1.29, 3.68, 7.08], [0.02, 5.86, 7.12], [5.09, 1.5, 7.1], [3.83, 3.69, 7.08], [2.55, 5.86, 7.09], [1.29, 8.05, 7.07], [6.34, 3.69, 7.08], [5.07, 5.88, 7.08], [-5.03, 5.87, 7.06], [0.02, 1.49, 7.04], [-0.04, 2.97, 9.05], [-1.23, 5.15, 9.2], [-2.46, 7.36, 9.16], [2.6, 2.98, 9.1], [1.29, 5.11, 9.2], [0.05, 7.32, 9.16], [5.1, 2.98, 9.17], [3.82, 5.16, 9.17], [2.57, 7.33, 9.11], [7.6, 2.95, 9.1], [-2.54, 2.99, 9.15], [-3.76, 5.18, 9.14], [1.3, 0.78, 9.07], [-1.2, 6.57, 11.3], [3.85, 2.28, 11.33], [2.64, 4.54, 11.34], [1.35, 6.59, 11.19], [6.35, 2.16, 11.21], [5.1, 4.45, 11.36], [3.9, 6.68, 11.22], [-6.29, 6.61, 11.13], [-1.36, 2.2, 11.16], [-2.45, 4.47, 11.28], [-3.73, 6.69, 11.2], [1.18, 2.44, 11.2]], "top_of_the_easiest_route_A": [[-2.1, 2.19, 21.06], [-6.31, 6.56, 21.04], [0.85, 2.91, 21.06], [-4.21, 4.38, 21.06], [-3.35, 7.3, 21.06], [3.8, 3.65, 21.06], [-1.25, 5.11, 21.08], [5.92, 1.46, 21.06], [1.69, 5.83, 21.06], [-0.83, 3.4, 21.69], [1.28, 1.2, 21.67], [2.11, 4.13, 21.62], [-2.94, 5.59, 21.69], [4.23, 1.94, 21.62], [5.06, 4.87, 21.62], [0.01, 6.33, 21.69], [7.19, 2.69, 21.67], [2.94, 7.06, 21.67], [5.03, 4.46, 23.58], [3.69, 6.58, 23.55], [-6.31, 6.56, 23.5], [-1.25, 2.24, 23.5], [-2.57, 4.43, 23.49], [-3.74, 6.54, 23.5], [1.32, 2.08, 23.55], [-0.01, 4.31, 23.49], [-1.18, 6.58, 23.49], [3.9, 2.17, 23.58], [2.48, 4.3, 23.58], [1.23, 6.54, 23.5], [6.4, 2.28, 23.55], [2.97, 0.73, 13.46], [-1.22, 5.09, 13.49], [-0.42, 8.0, 13.45], [0.86, 2.92, 13.47], [1.73, 5.81, 13.44], [-6.3, 6.55, 13.45], [3.81, 3.61, 13.45], [-4.17, 4.36, 13.46], [6.77, 4.35, 13.46], [4.24, 1.92, 14.14], [0.04, 6.31, 14.11], [7.18, 2.64, 14.11], [2.14, 4.12, 14.1], [2.98, 7.04, 14.1], [1.28, 1.2, 14.11], [5.08, 4.84, 14.1], [-2.91, 5.59, 14.11], [-0.83, 3.38, 14.14], [-2.92, 5.58, 16.01], [-0.83, 3.39, 16.02], [0.03, 6.31, 16.01], [1.28, 1.2, 16.0], [2.13, 4.12, 16.0], [2.97, 7.04, 16.0], [4.23, 1.93, 16.02], [5.08, 4.85, 16.01], [7.18, 2.66, 16.0], [-1.66, 6.8, 16.64], [0.44, 4.61, 16.64], [1.29, 7.53, 16.63], [2.54, 2.42, 16.64], [3.39, 5.34, 16.63], [-4.61, 6.07, 16.63], [5.5, 3.15, 16.64], [-2.51, 3.88, 16.64], [-0.4, 1.68, 16.64], [-2.52, 3.89, 18.54], [-0.41, 1.69, 18.52], [0.44, 4.61, 18.54], [-4.62, 6.07, 18.52], [2.54, 2.42, 18.53], [3.38, 5.34, 18.53], [-1.66, 6.8, 18.54], [5.49, 3.16, 18.53], [1.28, 7.53, 18.52], [-1.25, 5.1, 19.17], [0.85, 2.9, 19.16], [1.7, 5.83, 19.15], [-3.36, 7.28, 19.15], [3.81, 3.64, 19.15], [-4.21, 4.38, 19.16], [-0.4, 8.02, 19.16], [-2.09, 2.18, 19.15], [-6.3, 6.56, 19.14], [6.3, 3.68, 0.91], [5.03, 5.89, 0.9], [-5.06, 5.88, 0.9], [-0.03, 1.47, 0.9], [-1.3, 3.67, 0.87], [-2.52, 5.88, 0.87], [2.54, 1.48, 0.91], [1.24, 3.64, 0.9], [0.0, 5.84, 0.87], [5.08, 1.48, 0.9], [3.79, 3.67, 0.92], [2.51, 5.84, 0.91], [1.27, 8.03, 0.9], [7.56, 2.96, 2.96], [-2.56, 2.97, 2.96], [-3.81, 5.16, 2.95], [1.24, 0.77, 2.96], [-0.03, 2.96, 2.95], [-1.28, 5.15, 2.94], [-2.54, 7.34, 2.95], [2.51, 2.96, 2.97], [1.24, 5.14, 2.95], [-0.01, 7.33, 2.96], [5.04, 2.96, 2.98], [3.77, 5.15, 2.97], [2.52, 7.34, 2.96], [-2.56, 4.44, 5.01], [-3.82, 6.63, 5.01], [1.23, 2.24, 5.0], [-0.04, 4.44, 5.01], [-1.3, 6.64, 5.01], [3.77, 2.25, 5.03], [2.5, 4.43, 5.02], [1.24, 6.62, 5.02], [6.3, 2.24, 5.03], [5.02, 4.44, 5.03], [3.77, 6.63, 5.02], [-6.36, 6.62, 5.02], [-1.31, 2.25, 5.02], [-1.32, 3.73, 7.08], [-2.57, 5.93, 7.07], [2.49, 1.54, 7.08], [1.22, 3.7, 7.04], [-0.06, 5.92, 7.05], [5.03, 1.55, 7.1], [3.75, 3.73, 7.12], [2.5, 5.9, 7.07], [1.23, 8.08, 7.09], [6.27, 3.73, 7.09], [5.01, 5.92, 7.1], [-5.1, 5.91, 7.06], [-0.06, 1.52, 7.05], [-0.07, 2.97, 9.09], [-1.34, 5.24, 9.13], [-2.54, 7.44, 9.14], [2.47, 3.02, 9.17], [1.18, 5.16, 9.0], [-0.02, 7.38, 9.17], [5.01, 3.05, 9.19], [3.71, 5.21, 9.23], [2.48, 7.34, 9.16], [7.53, 2.99, 9.11], [-2.61, 3.03, 9.15], [-3.83, 5.24, 9.11], [1.21, 0.82, 9.1], [1.2, 2.27, 11.19], [-1.27, 6.76, 11.27], [3.73, 2.42, 11.32], [2.05, 5.68, 11.14], [6.25, 2.28, 11.23], [4.92, 4.57, 11.39], [3.94, 6.9, 11.24], [-6.39, 6.64, 11.12], [-1.42, 2.21, 11.18], [-2.59, 4.54, 11.25], [-3.76, 6.83, 11.17], [-0.07, 4.46, 11.3]]}, "run_times": ["search for forms and paths on the learned potential PET-MAD, 15 runs (107 to 163 atoms): 2 to 2,734 s each on 8 vCPUs (AMD EPYC, Intel Xeon).", "search for forms and paths on the learned potential PET-MAD, 2 runs (162 to 164 atoms): 1,830 to 6,253 s each on 16 vCPUs (AMD EPYC, Intel Xeon).", "force constants on the learned potential PET-MAD, from which DFT's optimiser starts, 16 runs (162 to 163 atoms): 53 to 345 s each on 8 vCPUs (AMD EPYC, Intel Xeon).", "r²SCAN relaxations of forms, paths and saddles in the DFT code, 18 runs (162 to 163 atoms): 16 to 125 s each on one H100.", "r²SCAN single point, with a search for lower electronic states, in the DFT code, 12 runs (162 to 163 atoms): 42 to 48 s each on one H100.", "PBEsol stresses of the perfect crystal, for its lattice, in the DFT code (1 atoms): 4 s on 16 vCPUs (AMD EPYC).", "PBEsol single point, with a search for lower electronic states, in the DFT code, 5 runs (162 to 163 atoms): 25 to 28 s each on one H100.", "RPBE stresses of the perfect crystal, for its lattice, in the DFT code (1 atoms): 5 s on 16 vCPUs (AMD EPYC).", "RPBE single point, with a search for lower electronic states, in the DFT code, 5 runs (162 to 163 atoms): 25 to 40 s each on one H100.", "r²SCAN single point, with a search for lower electronic states, in the DFT code, 6 runs (107 to 163 atoms): 34 to 45 s each on one H200.", "PBEsol single point, with a search for lower electronic states, in the DFT code (163 atoms): 28 s on one H200.", "RPBE single point, with a search for lower electronic states, in the DFT code (163 atoms): 33 s on one H200.", "r²SCAN relaxations of forms, paths and saddles in the DFT code, 6 runs (107 to 108 atoms): 161 to 546 s each on 8 vCPUs (AMD EPYC, Intel Xeon).", "PBEsol single point, with a search for lower electronic states, in the DFT code, 5 runs (107 to 108 atoms): 364 to 867 s each on 8 vCPUs (AMD EPYC, AMD EPYC 9755).", "RPBE single point, with a search for lower electronic states, in the DFT code, 5 runs (107 to 108 atoms): 389 to 778 s each on 8 vCPUs (AMD EPYC, AMD EPYC 9755).", "r²SCAN single point, with a search for lower electronic states, in the DFT code (108 atoms): 371 s on 16 vCPUs (AMD EPYC)."]}